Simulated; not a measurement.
{"series": "Core-level shifts of Ir in β-Si₃N₄", "what_changes": "its site, its partner and the charge", "about": "These values are gathered from the members' own records, and the series may have further members that aren't given here. A pair of members is compared in the methods that have both. The methods disagree on it if two put it in opposite orders, each by more than any stated margin, and it's otherwise too close to tell if one is within that margin. Signs are counted likewise. A percentage is null where the mean size is within the margin. Agreement between methods doesn't show that they're right.", "quantities": [{"quantity": "its Ir 4f shift, against the line of Ir_i(-3) in the same crystal, in eV", "methods_and_checks": ["Each is a ΔSCF shift in VASP, with a whole core hole, on r²SCAN's structure in a cell of 168 sites, and is positive for a higher binding energy. A small v is a vacancy. This method missed its lab check: r²SCAN's shifts of hosts' atoms were a mean 56% off those measured for the same bonds at surfaces, at interfaces and in films, mostly too large at charged defects and too small at neutral ones, and its shifts of guests were 89% off. That of Si–H in silicon had the wrong sign, and no metal's line was checked. Ir's PAW file holds its 5s and 5p shells frozen. It wasn't tested, but in our tests on gas molecules such files made W's and Pt's 4f shifts 31 and 4% larger than all-electron ΔSCF's in PySCF."], "members": [{"member": "Ir_Si(+1)", "note": "The Ir has 4 N at 1.84 to 1.98 Å. With the hole the lowest empty level lies only 0.17 eV in r²SCAN and 0.14 eV in PBEsol above the highest filled one, at this k-point, and the far atoms feel only part of the charge that they do of a hole in the perfect crystal (68% in PBEsol). So some charge may have fallen towards that hole, or another final state may lie close by, and this shift is less sure.", "r²SCAN": 7.25, "HSE06": 7.99, "PBEsol": 6.7}, {"member": "Ir_i(+3)", "note": "The Ir has 6 N at 2.27 Å and 6 Si at 2.84 Å. With the hole the lowest empty level lies only 0.07 eV in r²SCAN and 0.04 eV in PBEsol above the highest filled one, at this k-point, and the far atoms feel only part of the charge that they do of a hole in the perfect crystal (62% in r²SCAN and 51% in PBEsol). So some charge may have fallen towards that hole, or another final state may lie close by, and this shift is less sure.", "r²SCAN": 7.02, "HSE06": 7.77, "PBEsol": 6.58}, {"member": "Ir_i(-1)", "note": "The Ir has 4 N at 2.15 to 2.78 Å and 4 Si at 2.29 to 2.72 Å.", "r²SCAN": 1.06, "HSE06": 1.05, "PBEsol": 1.08}], "agreement": {"margin": 0.1, "all methods": {"on_each_member's_sign": {"agree": 3, "disagree": 0}, "on_each_pair's_order": {"agree": 3, "disagree": 0}}, "HSE06 against r²SCAN": {"on_each_member's_sign": {"agree": 3, "disagree": 0}, "on_each_pair's_order": {"agree": 3, "disagree": 0}, "mean_difference": 0.493, "mean_absolute_difference_as_percent_of_the_mean_size": 9.8, "mean_absolute_difference_in_changes_between_members_as_percent_of_their_mean_size": 12.3}, "PBEsol against r²SCAN": {"on_each_member's_sign": {"agree": 3, "disagree": 0}, "on_each_pair's_order": {"agree": 3, "disagree": 0}, "mean_difference": -0.323, "mean_absolute_difference_as_percent_of_the_mean_size": 6.6, "mean_absolute_difference_in_changes_between_members_as_percent_of_their_mean_size": 9.2}}}]}